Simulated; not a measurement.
{"material": "Pnma Sn₂S₃(101) on I4/mmm Bi₂O₂Se(103)", "family": "junctions of semiconductors and insulators", "design": {"substrate": "Bi2O2Se", "film": "Sn2S3", "fit": 1}, "method": "One abrupt interface between two stoichiometric slabs in vacuum, at 0 K, with the film strained to the substrate. Indices are on the axes of each space group's standard setting. Each crystal was relaxed beforehand in r²SCAN+rVV10 in VASP. The learned potential PET-MAD ranked its faces and endings, and with D3 chose the arrangement, and but for magnetic metals and some other magnets set the film's thinning and inner displacements and each slab's far face, which DFT holds as they are. r²SCAN+rVV10 in our DFT code (PAW, 480 eV, dipole correction) relaxed up to 6 Å on each side of the interface, and the same atoms of each slab alone, for up to three pairs of endings. The values are those of the pair with the highest work of separation less the cost of its two cuts, which is the potential's. Band edges are those of the unstrained bulk crystals in HSE06, plus any spin–orbit shift, lined up by the atoms' potentials in each slab's middle, and followed to the interface along any field there. The spin–orbit shifts of Bi₂O₂Se are HSE06's own, on that build. They're how far the whole zone's edges move, against the mean potential, when the coupling is turned on. The spin–orbit shifts of Sn₂S₃ are from r²SCAN in VASP.", "check_against_measurements": {"summary": "The valence offsets were compared with published measurements on 103 pairs, whatever face was measured, and the conduction offsets on 40, many of them derived from measured gaps. They were 0.91 and 0.93 eV off (root mean square). Half of the valence offsets were within 0.38 eV, but 19 missed by over 1 eV, and the worst by 3.9 eV. Sorted afterwards, those with a face that is said to be made neutral by a partly filled plane, or with a warning of a field, did no better than predicting no change, and those with a gap of over 6 eV were about 1.2 eV off. The work and the dipole are unchecked. About a fifth of the library was added after this comparison: most of its magnets, ordered alloys and semimetals, every crystal of over 24 atoms, and those with Pr, Nd or a noble gas.", "properties": {"valence offset": {"bar": "missed, with a mean error in a change of 0.92 eV, against a bar of 0.35 and 1.76 for predicting no change", "least_change_taken_as_resolved": "0.95 eV"}, "conduction offset": {"bar": "missed, with a mean error in a change of 0.70 eV, against a bar of 0.35 and 1.42 for predicting no change", "least_change_taken_as_resolved": "0.95 eV"}}}, "known_limit": "Our DFT code often warns that a k-mesh, which is shifted off Γ, lacks the crystal's symmetry. For 107 bulk crystals with that warning, the HSE06 gaps were within 0.1 eV of VASP's. Its effect on the slabs is untested.", "warnings": ["Nothing tests how far the two crystals would react in time, or whether this interface could be grown. Other faces, endings or oxygen contents can give very different values."], "caution": "Some of these results are doubtful; see the notes after them.", "substrate": {"formula": "Bi2O2Se", "space_group": "I4/mmm", "lattice_lengths_A": [3.884, 3.884, 12.224], "face": "(103)", "cells_in_the_ending": 1, "outer_planes_before_relaxing": "O, BiSe at 0.6 Å, Bi at 0.9 Å, O at 1.4 Å", "on_the_relaxed_bare_face": "each element's outermost atom lies at a depth of 0.0 Å for O, 0.6 Å for Bi and 0.8 Å for Se", "hse06_gap_eV": 0.86, "r2scan_rvv10_gap_without_spin_orbit_coupling_eV": 0.85, "spin_orbit_coupling_included": true, "bare_ionisation_energy_eV": 5.48, "bare_electron_affinity_eV": 4.62}, "film": {"formula": "Sn2S3", "space_group": "Pnma", "lattice_lengths_A": [8.954, 3.755, 14.103], "face": "(101)", "cells_in_the_ending": 1, "outer_planes_before_relaxing": "Sn, S at 1.1 Å, SnS₂ at 2.4 Å", "on_the_relaxed_bare_face": "each element's outermost atom lies at a depth of 0.0 Å for Sn and 1.0 Å for S", "note": "The lattice lengths are the unstrained crystal's, and the bare levels the strained film's.", "hse06_gap_eV": 1.21, "r2scan_rvv10_gap_without_spin_orbit_coupling_eV": 0.81, "spin_orbit_coupling_included": true, "bare_ionisation_energy_eV": 5.08, "bare_electron_affinity_eV": 3.86}, "fit": "1 cell of Sn₂S₃(101) on 2 of Bi₂O₂Se(103), with [010] along [010], in 65.6 Å² and 140 atoms; the film is strained by +3.4% and +1.1% in the plane and −1.6% along its normal", "values": {"valence_offset_eV": 0.68, "conduction_offset_eV": 1.04, "work_of_separation_J_per_m2": 0.26, "shortest_distance_across_A": 3.19, "interface_dipole_eV": 0.27, "alignment": "staggered (type II), with the lower conduction edge in Bi₂O₂Se and the higher valence edge in Sn₂S₃"}, "standard_errors": {}, "definitions": {"valence_offset_eV": "The film's valence edge less the substrate's.", "conduction_offset_eV": "The film's conduction edge less the substrate's.", "work_of_separation_J_per_m2": "The energy to part the interface into two relaxed slabs, with the film still strained.", "shortest_distance_across_A": "The shortest distance between an atom of the substrate and one of the film.", "interface_dipole_eV": "How far joining raises the film's levels against the substrate's, from where a common vacuum level puts them."}, "search": ["the learned potential PET-MAD, with D3's dispersion, relaxed 32 placings, and has a work of separation of 0.23 J/m² for this one", "Bi₂O₂Se ends, before relaxing and in one cell of its face, in O, BiSe at 0.6 Å, Bi at 0.9 Å, O at 1.4 Å", "Sn₂S₃ ends, before relaxing and in one cell of its face, in Sn, S at 1.1 Å, SnS₂ at 2.4 Å"], "other_endings": [], "bonding": "shortest distance across 3.19 Å (Sn–Bi, the film's atom first); contacts within 1.17 times their covalent radii and 0.7 Å of both atoms' shortest: Sn–Bi 1.5 per nm² at 3.19 Å", "structure": {"cell_A": [[3.884, 0.0, 0.0], [0.0, 16.889, 0.0], [0.0, 0.0, 60.48]], "symbols": "O Bi Se Bi O O Bi Se Bi O O Bi Se Bi O O Bi Se Bi O O Bi Se Bi O O Bi Se Bi O O Bi Se Bi O O Bi Se Bi O O Bi Se Bi O O Bi Se Bi O O Bi Se Bi O O Bi Se Bi O O Bi Se Bi O O Bi Se Bi O O Bi Se Bi O O Bi Se Bi O Sn S S S Sn Sn S Sn S S S S Sn S Sn Sn S S Sn S S Sn S S Sn Sn S Sn S S S S Sn S Sn Sn S S Sn S S Sn S S Sn Sn S Sn S S S S Sn S Sn Sn S S S Sn", "substrate_atoms": 80, "positions_from_the_learned_potential_A": [[1.91, 6.69, 6.83], [1.92, 4.45, 7.36], [3.87, 1.99, 7.63], [3.8, 7.52, 7.67], [3.86, 5.38, 8.17], [1.93, 4.14, 9.56], [1.94, 1.85, 9.96], [1.97, 7.63, 10.19], [3.87, 4.98, 10.51], [3.88, 2.8, 10.98], [1.94, 1.41, 12.34], [3.88, 7.6, 12.88], [1.94, 4.96, 13.04], [3.88, 2.32, 13.21], [3.88, 0.07, 13.75], [3.88, 7.17, 15.15], [3.88, 4.92, 15.69], [1.94, 2.28, 15.86], [1.94, 8.08, 16.02], [1.94, 5.83, 16.56], [3.88, 4.49, 17.96], [3.88, 2.24, 18.5], [3.88, 8.04, 18.67], [1.94, 5.4, 18.84], [1.94, 3.15, 19.37], [3.88, 1.81, 20.78], [1.94, 8.0, 21.31], [3.88, 5.36, 21.48], [1.94, 2.72, 21.65], [1.94, 0.47, 22.18], [1.92, 7.53, 23.55], [1.92, 5.34, 24.02], [0.01, 2.68, 24.26], [2.01, 0.04, 24.54], [3.86, 6.19, 24.97], [1.91, 4.98, 26.35], [1.87, 2.81, 26.81], [0.06, 16.74, 26.85], [3.86, 5.87, 27.16], [3.86, 3.64, 27.64], [3.86, 15.13, 6.83], [3.86, 12.89, 7.36], [1.93, 10.44, 7.63], [1.86, 15.97, 7.67], [1.92, 13.82, 8.17], [3.88, 12.58, 9.56], [3.88, 10.29, 9.96], [0.03, 16.08, 10.19], [1.93, 13.43, 10.51], [1.93, 11.24, 10.98], [3.88, 9.85, 12.34], [1.94, 16.04, 12.88], [3.88, 13.4, 13.04], [1.94, 10.76, 13.21], [1.94, 8.51, 13.75], [1.94, 15.61, 15.15], [1.94, 13.36, 15.69], [3.88, 10.72, 15.86], [3.88, 16.53, 16.02], [3.88, 14.27, 16.56], [1.94, 12.93, 17.96], [1.94, 10.68, 18.5], [1.94, 16.49, 18.67], [3.88, 13.85, 18.84], [3.88, 11.59, 19.37], [1.94, 10.25, 20.78], [3.88, 16.44, 21.31], [1.94, 13.81, 21.48], [3.88, 11.17, 21.65], [3.88, 8.91, 22.18], [0.04, 15.96, 23.55], [0.08, 13.78, 24.07], [1.83, 11.12, 24.38], [0.01, 8.47, 24.56], [2.0, 14.62, 25.01], [0.09, 13.35, 26.4], [0.32, 11.17, 26.94], [1.89, 8.34, 26.91], [2.05, 14.25, 27.22], [2.06, 12.07, 27.79], [0.23, 7.35, 53.65], [2.18, 8.79, 52.67], [0.23, 14.57, 51.47], [0.24, 6.01, 51.44], [0.23, 11.94, 51.21], [2.18, 7.48, 50.46], [2.17, 0.43, 49.88], [2.18, 14.8, 49.76], [0.23, 9.01, 49.57], [2.18, 12.26, 49.48], [0.23, 3.13, 48.33], [2.18, 6.3, 48.25], [0.23, 0.64, 48.12], [0.23, 14.96, 47.97], [0.23, 7.85, 47.3], [2.17, 3.51, 46.59], [2.17, 9.33, 46.44], [2.17, 0.8, 46.37], [0.23, 12.17, 46.32], [0.23, 6.56, 45.18], [2.17, 13.61, 45.21], [2.17, 8.0, 44.07], [0.23, 2.47, 44.03], [0.23, 10.84, 43.95], [0.23, 16.65, 43.82], [2.17, 12.32, 43.07], [2.17, 5.22, 42.43], [2.18, 2.67, 42.31], [0.23, 13.86, 42.13], [2.17, 0.18, 42.04], [0.23, 7.94, 40.93], [2.17, 11.16, 40.81], [0.23, 5.45, 40.65], [0.23, 2.9, 40.53], [0.23, 12.7, 39.88], [2.17, 8.37, 39.15], [2.17, 14.18, 39.0], [2.17, 5.66, 38.93], [0.23, 0.13, 38.88], [0.23, 11.42, 37.74], [2.17, 1.57, 37.77], [2.17, 12.85, 36.63], [0.23, 7.32, 36.6], [0.23, 15.69, 36.51], [0.23, 4.62, 36.38], [2.17, 0.27, 35.65], [2.17, 10.06, 34.9], [2.17, 7.49, 34.84], [0.23, 1.84, 34.77], [2.17, 5.0, 34.63], [0.23, 12.74, 33.29], [2.17, 16.02, 33.38], [0.23, 10.18, 33.11], [0.23, 7.66, 33.06], [0.23, 0.71, 32.54], [2.17, 13.0, 31.55], [2.17, 2.22, 31.7], [2.17, 10.39, 31.37], [0.21, 16.35, 30.32], [2.16, 0.96, 29.41]], "relaxed_positions_A": [[1.91, 6.69, 6.83], [1.92, 4.45, 7.36], [3.87, 1.99, 7.63], [3.8, 7.52, 7.67], [3.86, 5.38, 8.17], [1.93, 4.14, 9.56], [1.94, 1.85, 9.96], [1.97, 7.63, 10.19], [3.87, 4.98, 10.51], [3.88, 2.8, 10.98], [1.94, 1.41, 12.34], [3.88, 7.6, 12.88], [1.94, 4.96, 13.04], [3.88, 2.32, 13.21], [3.88, 0.07, 13.75], [3.88, 7.17, 15.15], [3.88, 4.92, 15.69], [1.94, 2.28, 15.86], [1.94, 8.08, 16.02], [1.94, 5.83, 16.56], [3.88, 4.49, 17.96], [3.88, 2.24, 18.5], [3.88, 8.04, 18.67], [1.94, 5.4, 18.84], [1.94, 3.15, 19.37], [3.88, 1.81, 20.78], [1.94, 8.0, 21.31], [3.88, 5.36, 21.48], [1.94, 2.72, 21.65], [1.94, 0.47, 22.18], [1.92, 7.53, 23.56], [1.92, 5.37, 24.03], [0.02, 2.67, 24.28], [2.0, 0.04, 24.51], [3.86, 6.19, 24.99], [1.91, 4.97, 26.36], [1.85, 2.8, 26.81], [0.06, 16.75, 26.88], [3.86, 5.87, 27.19], [3.86, 3.62, 27.66], [3.86, 15.13, 6.83], [3.86, 12.89, 7.36], [1.93, 10.44, 7.63], [1.86, 15.97, 7.67], [1.92, 13.82, 8.17], [3.88, 12.58, 9.56], [3.88, 10.29, 9.96], [0.03, 16.08, 10.19], [1.93, 13.43, 10.51], [1.93, 11.24, 10.98], [3.88, 9.85, 12.34], [1.94, 16.04, 12.88], [3.88, 13.4, 13.04], [1.94, 10.76, 13.21], [1.94, 8.51, 13.75], [1.94, 15.61, 15.15], [1.94, 13.36, 15.69], [3.88, 10.72, 15.86], [3.88, 16.53, 16.02], [3.88, 14.27, 16.56], [1.94, 12.93, 17.96], [1.94, 10.68, 18.5], [1.94, 16.49, 18.67], [3.88, 13.85, 18.84], [3.88, 11.59, 19.37], [1.94, 10.25, 20.78], [3.88, 16.44, 21.31], [1.94, 13.81, 21.48], [3.88, 11.17, 21.65], [3.88, 8.91, 22.18], [0.04, 15.97, 23.56], [0.08, 13.79, 24.09], [1.83, 11.13, 24.43], [-0.01, 8.47, 24.56], [2.0, 14.62, 25.02], [0.09, 13.36, 26.41], [0.33, 11.18, 26.95], [1.89, 8.31, 26.92], [2.04, 14.27, 27.22], [2.05, 12.08, 27.82], [0.23, 7.34, 53.66], [2.18, 8.78, 52.67], [0.23, 14.56, 51.47], [0.24, 6.0, 51.45], [0.23, 11.93, 51.22], [2.18, 7.46, 50.47], [2.17, 0.42, 49.88], [2.18, 14.79, 49.76], [0.23, 9.0, 49.58], [2.18, 12.25, 49.49], [0.23, 3.12, 48.34], [2.18, 6.29, 48.26], [0.23, 0.63, 48.12], [0.23, 14.95, 47.98], [0.23, 7.84, 47.31], [2.17, 3.5, 46.59], [2.17, 9.32, 46.44], [2.17, 0.79, 46.38], [0.23, 12.16, 46.32], [0.23, 6.55, 45.19], [2.17, 13.59, 45.21], [2.17, 7.99, 44.08], [0.23, 2.46, 44.04], [0.23, 10.83, 43.96], [0.23, 16.64, 43.83], [2.17, 12.31, 43.08], [2.17, 5.21, 42.44], [2.18, 2.66, 42.32], [0.23, 13.85, 42.14], [2.17, 0.17, 42.05], [0.23, 7.93, 40.93], [2.17, 11.15, 40.82], [0.23, 5.44, 40.66], [0.23, 2.89, 40.54], [0.23, 12.69, 39.89], [2.17, 8.36, 39.16], [2.17, 14.17, 39.01], [2.17, 5.64, 38.94], [0.23, 0.12, 38.89], [0.23, 11.41, 37.75], [2.17, 1.56, 37.78], [2.17, 12.84, 36.64], [0.23, 7.31, 36.6], [0.23, 15.68, 36.52], [0.23, 4.61, 36.39], [2.17, 0.27, 35.66], [2.17, 10.06, 34.91], [2.17, 7.48, 34.86], [0.23, 1.83, 34.77], [2.17, 5.0, 34.63], [0.23, 12.72, 33.31], [2.17, 16.01, 33.39], [0.23, 10.18, 33.12], [0.23, 7.67, 33.07], [0.23, 0.71, 32.54], [2.17, 13.0, 31.57], [2.17, 2.22, 31.71], [2.17, 10.38, 31.38], [0.21, 16.35, 30.32], [2.17, 0.97, 29.4]], "largest_force_eV_per_A": 0.064}, "notes_on_the_results": {"warnings": ["The comparison with measurements had no search of the whole zone, and took every spin–orbit shift from r²SCAN, so it doesn't test how the edges of Bi₂O₂Se are found here."]}, "run_times": ["structure search with the learned potential PET-MAD and D3 (140 atoms): 441 s on 16 vCPUs (AMD EPYC).", "r²SCAN+rVV10 potentials and edges of a bulk crystal in our DFT code, 2 runs (5 to 20 atoms): 5 to 20 s each on 16 vCPUs (AMD EPYC).", "HSE06 band edges of a bulk crystal in our DFT code (5 atoms): 6 s on 16 vCPUs (AMD EPYC).", "HSE06 band edges of a bulk crystal in our DFT code (20 atoms): 7 s on 60 vCPUs (AMD EPYC).", "r²SCAN+rVV10 relaxation of a slab in our DFT code, 3 runs (60 to 140 atoms): 66 to 350 s each on 16 vCPUs (AMD EPYC).", "r²SCAN+rVV10 single point of a slab in our DFT code, 3 runs (60 to 140 atoms): 45 to 304 s each on 16 vCPUs (AMD EPYC, Intel Xeon).", "HSE06 band edges of Bi₂O₂Se, at listed points and over the zone, in our DFT code (5 atoms): 14 s on 16 vCPUs (AMD EPYC).", "HSE06 band edges of Bi₂O₂Se over the zone, without and with spin–orbit coupling, each started from r²SCAN, in our DFT code (5 atoms): 34 s on 16 vCPUs (Intel Xeon).", "HSE06 band edges of Sn₂S₃, at listed points and over the zone, in our DFT code (20 atoms): 19 s on 16 vCPUs (AMD EPYC)."]}